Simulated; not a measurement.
{"series": "Mg clusters on W(110)", "what_changes": "the number of atoms", "about": "These values are gathered from the members' own records, and the series may have further members that aren't given here. A pair of members is compared in the methods that have both. The methods disagree on it if two put it in opposite orders, each by more than any stated margin, and it's otherwise too close to tell if one is within that margin. Signs are counted likewise. A percentage is null where the mean size is within the margin. Agreement between methods doesn't show that they're right.", "quantities": [{"quantity": "binding of the last atom, against a lone adatom, in eV", "methods_and_checks": ["Slab DFT in our DFT code, on the lowest flat and heaped clusters that a search with learned potentials and DFT found. Each semilocal method relaxed those, and any hybrid's or VASP's values are single points. A positive binding is a gain. One that breaks or much stretches a bond of the slab counts as reacted, and is used only where no other was found, or where most clusters react. A cluster is heaped if an atom sits on top of others, or stands over 1.2 Å above one and clearly further from the slab, so an upright one counts. Any other is called flat, and can be tilted, puckered or even three-dimensional. Either may be a saddle. This method missed our own marks against measurements. In r²SCAN+rVV10, dimers' binding on metals had a median error of 47% (0.09 eV; always guessing the measured median gives 34%), too strong in 6 of 14, with the right sign in 10 of 11 changes over 0.1 eV. Lone atoms' binding, nearly all on metals, had a median error of 26% (0.53 eV; always guessing the measured median gives 15%), too strong in 21 of 26, with the right sign in 48 of 62 changes over 0.1 eV. Whether the flat cluster of six is the lower gave the observed wetting in 50 of 59 pairs, and wrongly said 'wets' in 9 and 'does not wet' in 0, while guessing that metals alone are wetted gets 50. No nitride, silica or passivated face was among these. The search can miss a form's lowest cluster, and the slab, its mesh or a sheet's cell can be too small. A search of twice the effort from another seed, on 25 random pairs whose surface mostly stays intact, ended over 0.1 eV lower for 8 of 129 structures and as much higher for 1 (by at most 1.2 eV, or 11% of that one's binding against free atoms). It found 6 forms that the first hadn't, and missed 3. With a denser mesh (and a metal one layer thicker) or a wider sheet, the binding per atom of 12 clusters of four against free atoms moved by at most 0.09 eV (2%). Heaped less flat moved by at most 0.11 eV (10% of its mean size), but for one case whose new search missed the lowest heap, by 2.0 eV."], "members": [{"member": "2 atoms", "r²SCAN+rVV10": 0.03, "RPBE": 0.07, "PBEsol": 0.04}, {"member": "3 atoms", "note": "Its heaped form is an upright chain, and not a compact mound. Its own record lists doubts.", "r²SCAN+rVV10": 0.09, "RPBE": 0.12, "PBEsol": 0.1}, {"member": "4 atoms", "note": "Its own record lists doubts.", "r²SCAN+rVV10": 0.05, "RPBE": 0.11, "PBEsol": 0.11}, {"member": "5 atoms", "r²SCAN+rVV10": 0.18, "RPBE": 0.2, "PBEsol": 0.18}, {"member": "6 atoms", "note": "Its own record lists doubts.", "r²SCAN+rVV10": 0.17, "RPBE": 0.21, "PBEsol": 0.19}], "agreement": {"margin": 0.05, "all methods": {"on_each_member's_sign": {"agree": 3, "disagree": 0, "too_close_to_tell": 2}, "on_each_pair's_order": {"agree": 6, "disagree": 0, "too_close_to_tell": 4}}, "RPBE against r²SCAN+rVV10": {"on_each_member's_sign": {"agree": 3, "disagree": 0, "too_close_to_tell": 2}, "on_each_pair's_order": {"agree": 6, "disagree": 0, "too_close_to_tell": 4}, "mean_difference": 0.038, "mean_absolute_difference_as_percent_of_the_mean_size": 36.5, "mean_absolute_difference_in_changes_between_members_as_percent_of_their_mean_size": 21.4}, "PBEsol against r²SCAN+rVV10": {"on_each_member's_sign": {"agree": 3, "disagree": 0, "too_close_to_tell": 2}, "on_each_pair's_order": {"agree": 7, "disagree": 0, "too_close_to_tell": 3}, "mean_difference": 0.02, "mean_absolute_difference_as_percent_of_the_mean_size": 19.2, "mean_absolute_difference_in_changes_between_members_as_percent_of_their_mean_size": 31.0}}}, {"quantity": "energy per atom over the bulk metal, in eV", "methods_and_checks": ["Slab DFT in our DFT code, on the lowest flat and heaped clusters that a search with learned potentials and DFT found. Each semilocal method relaxed those, and any hybrid's or VASP's values are single points. A positive binding is a gain. One that breaks or much stretches a bond of the slab counts as reacted, and is used only where no other was found, or where most clusters react. A cluster is heaped if an atom sits on top of others, or stands over 1.2 Å above one and clearly further from the slab, so an upright one counts. Any other is called flat, and can be tilted, puckered or even three-dimensional. Either may be a saddle. This method missed our own marks against measurements. In r²SCAN+rVV10, dimers' binding on metals had a median error of 47% (0.09 eV; always guessing the measured median gives 34%), too strong in 6 of 14, with the right sign in 10 of 11 changes over 0.1 eV. Lone atoms' binding, nearly all on metals, had a median error of 26% (0.53 eV; always guessing the measured median gives 15%), too strong in 21 of 26, with the right sign in 48 of 62 changes over 0.1 eV. Whether the flat cluster of six is the lower gave the observed wetting in 50 of 59 pairs, and wrongly said 'wets' in 9 and 'does not wet' in 0, while guessing that metals alone are wetted gets 50. No nitride, silica or passivated face was among these. The search can miss a form's lowest cluster, and the slab, its mesh or a sheet's cell can be too small. A search of twice the effort from another seed, on 25 random pairs whose surface mostly stays intact, ended over 0.1 eV lower for 8 of 129 structures and as much higher for 1 (by at most 1.2 eV, or 11% of that one's binding against free atoms). It found 6 forms that the first hadn't, and missed 3. With a denser mesh (and a metal one layer thicker) or a wider sheet, the binding per atom of 12 clusters of four against free atoms moved by at most 0.09 eV (2%). Heaped less flat moved by at most 0.11 eV (10% of its mean size), but for one case whose new search missed the lowest heap, by 2.0 eV."], "members": [{"member": "2 atoms", "r²SCAN+rVV10": -0.63, "RPBE": -0.46, "PBEsol": -0.58}, {"member": "3 atoms", "note": "Its heaped form is an upright chain, and not a compact mound. Its own record lists doubts.", "r²SCAN+rVV10": -0.65, "RPBE": -0.49, "PBEsol": -0.61}, {"member": "4 atoms", "note": "Its own record lists doubts.", "r²SCAN+rVV10": -0.66, "RPBE": -0.5, "PBEsol": -0.62}, {"member": "5 atoms", "r²SCAN+rVV10": -0.68, "RPBE": -0.53, "PBEsol": -0.65}, {"member": "6 atoms", "note": "Its own record lists doubts.", "r²SCAN+rVV10": -0.7, "RPBE": -0.55, "PBEsol": -0.66}], "agreement": {"margin": 0.04, "all methods": {"on_each_member's_sign": {"agree": 5, "disagree": 0}, "on_each_pair's_order": {"agree": 3, "disagree": 0, "too_close_to_tell": 7}}, "RPBE against r²SCAN+rVV10": {"on_each_member's_sign": {"agree": 5, "disagree": 0}, "on_each_pair's_order": {"agree": 3, "disagree": 0, "too_close_to_tell": 7}, "mean_difference": 0.158, "mean_absolute_difference_as_percent_of_the_mean_size": 23.8, "mean_absolute_difference_in_changes_between_members_as_percent_of_their_mean_size": null}, "PBEsol against r²SCAN+rVV10": {"on_each_member's_sign": {"agree": 5, "disagree": 0}, "on_each_pair's_order": {"agree": 3, "disagree": 0, "too_close_to_tell": 7}, "mean_difference": 0.04, "mean_absolute_difference_as_percent_of_the_mean_size": 6.0, "mean_absolute_difference_in_changes_between_members_as_percent_of_their_mean_size": null}}}, {"quantity": "heaped less flat, for the whole cluster (positive if flat is lower), in eV", "methods_and_checks": ["Slab DFT in our DFT code, on the lowest flat and heaped clusters that a search with learned potentials and DFT found. Each semilocal method relaxed those, and any hybrid's or VASP's values are single points. A positive binding is a gain. One that breaks or much stretches a bond of the slab counts as reacted, and is used only where no other was found, or where most clusters react. A cluster is heaped if an atom sits on top of others, or stands over 1.2 Å above one and clearly further from the slab, so an upright one counts. Any other is called flat, and can be tilted, puckered or even three-dimensional. Either may be a saddle. This method missed our own marks against measurements. In r²SCAN+rVV10, dimers' binding on metals had a median error of 47% (0.09 eV; always guessing the measured median gives 34%), too strong in 6 of 14, with the right sign in 10 of 11 changes over 0.1 eV. Lone atoms' binding, nearly all on metals, had a median error of 26% (0.53 eV; always guessing the measured median gives 15%), too strong in 21 of 26, with the right sign in 48 of 62 changes over 0.1 eV. Whether the flat cluster of six is the lower gave the observed wetting in 50 of 59 pairs, and wrongly said 'wets' in 9 and 'does not wet' in 0, while guessing that metals alone are wetted gets 50. No nitride, silica or passivated face was among these. The search can miss a form's lowest cluster, and the slab, its mesh or a sheet's cell can be too small. A search of twice the effort from another seed, on 25 random pairs whose surface mostly stays intact, ended over 0.1 eV lower for 8 of 129 structures and as much higher for 1 (by at most 1.2 eV, or 11% of that one's binding against free atoms). It found 6 forms that the first hadn't, and missed 3. With a denser mesh (and a metal one layer thicker) or a wider sheet, the binding per atom of 12 clusters of four against free atoms moved by at most 0.09 eV (2%). Heaped less flat moved by at most 0.11 eV (10% of its mean size), but for one case whose new search missed the lowest heap, by 2.0 eV."], "members": [{"member": "4 atoms", "note": "Its own record lists doubts.", "r²SCAN+rVV10": 1.7, "RPBE": 1.31, "PBEsol": 1.6}, {"member": "5 atoms", "r²SCAN+rVV10": 1.58, "RPBE": 1.21, "PBEsol": 1.46}, {"member": "6 atoms", "note": "Its own record lists doubts.", "r²SCAN+rVV10": 1.58, "RPBE": 1.25, "PBEsol": 1.49}], "agreement": {"margin": 0.05, "all methods": {"on_each_member's_sign": {"agree": 3, "disagree": 0}, "on_each_pair's_order": {"agree": 2, "disagree": 0, "too_close_to_tell": 1}}, "RPBE against r²SCAN+rVV10": {"on_each_member's_sign": {"agree": 3, "disagree": 0}, "on_each_pair's_order": {"agree": 2, "disagree": 0, "too_close_to_tell": 1}, "mean_difference": -0.363, "mean_absolute_difference_as_percent_of_the_mean_size": 22.4, "mean_absolute_difference_in_changes_between_members_as_percent_of_their_mean_size": 50.0}, "PBEsol against r²SCAN+rVV10": {"on_each_member's_sign": {"agree": 3, "disagree": 0}, "on_each_pair's_order": {"agree": 2, "disagree": 0, "too_close_to_tell": 1}, "mean_difference": -0.103, "mean_absolute_difference_as_percent_of_the_mean_size": 6.4, "mean_absolute_difference_in_changes_between_members_as_percent_of_their_mean_size": 25.0}}}]}